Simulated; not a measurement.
{"material": "Pbca ZnSb(100) on P2₁/c Bi₂O₃(10-1)", "family": "junctions of semiconductors and insulators", "design": {"substrate": "Bi2O3", "film": "ZnSb", "fit": 1}, "method": "One abrupt interface between two stoichiometric slabs in vacuum, at 0 K, with the film strained to the substrate. Indices are on the axes of each space group's standard setting. Each crystal was relaxed beforehand in r²SCAN+rVV10 in VASP. The learned potential PET-MAD ranked its faces and endings, and with D3 chose the arrangement, and but for magnetic metals and some other magnets set the film's thinning and inner displacements and each slab's far face, which DFT holds as they are. r²SCAN+rVV10 in our DFT code (PAW, 480 eV, dipole correction) relaxed up to 6 Å on each side of the interface, and the same atoms of each slab alone, for up to three pairs of endings. The values are those of the pair with the highest work of separation less the cost of its two cuts, which is the potential's less what the bare slabs gain in DFT. Band edges are those of the unstrained bulk crystals in HSE06, plus any spin–orbit shift, lined up by the atoms' potentials in each slab's middle, and followed to the interface along any field there. The spin–orbit shifts of Bi₂O₃ are HSE06's own, on that build. They're how far the whole zone's edges move, against the mean potential, when the coupling is turned on. The spin–orbit shifts of ZnSb are from r²SCAN in VASP.", "check_against_measurements": {"summary": "The valence offsets were compared with published measurements on 103 pairs, whatever face was measured, and the conduction offsets on 40, many of them derived from measured gaps. They were 0.91 and 0.93 eV off (root mean square). Half of the valence offsets were within 0.38 eV, but 19 missed by over 1 eV, and the worst by 3.9 eV. Sorted afterwards, those with a face that is said to be made neutral by a partly filled plane, or with a warning of a field, did no better than predicting no change, and those with a gap of over 6 eV were about 1.2 eV off. The work and the dipole are unchecked. About a fifth of the library was added after this comparison: most of its magnets, ordered alloys and semimetals, every crystal of over 24 atoms, and those with Pr, Nd or a noble gas.", "properties": {"valence offset": {"bar": "missed, with a mean error in a change of 0.92 eV, against a bar of 0.35 and 1.76 for predicting no change", "least_change_taken_as_resolved": "0.95 eV"}, "conduction offset": {"bar": "missed, with a mean error in a change of 0.70 eV, against a bar of 0.35 and 1.42 for predicting no change", "least_change_taken_as_resolved": "0.95 eV"}}}, "warnings": ["Nothing tests how far the two crystals would react in time, or whether this interface could be grown. Other faces, endings or oxygen contents can give very different values."], "caution": "Some of these results are doubtful; see the notes after them.", "substrate": {"formula": "Bi2O3", "space_group": "P2_1/c", "lattice_lengths_A": [5.869, 8.058, 7.445], "face": "(10-1)", "cells_in_the_ending": 1, "outer_planes_before_relaxing": "BiO, BiO at 0.7 Å, O at 1.0 Å, O₂ at 1.9 Å (the cut goes through a plane of Bi₂O₂, and leaves it partly filled, with BiO)", "on_the_relaxed_bare_face": "each element's outermost atom lies at a depth of 0.0 Å for O and 0.1 Å for Bi", "hse06_gap_eV": 2.94, "r2scan_rvv10_gap_without_spin_orbit_coupling_eV": 2.6, "spin_orbit_coupling_included": true, "bare_ionisation_energy_eV": 5.43, "bare_electron_affinity_eV": 2.49}, "film": {"formula": "ZnSb", "space_group": "Pbca", "lattice_lengths_A": [6.194, 7.691, 8.097], "face": "(100)", "cells_in_the_ending": 1, "outer_planes_before_relaxing": "Sb₂, Zn₂ at 0.6 Å, Zn₂ at 1.1 Å, Sb₂ at 1.8 Å", "on_the_relaxed_bare_face": "each element's outermost atom lies at a depth of 0.0 Å for Sb and 1.3 Å for Zn", "note": "The lattice lengths are the unstrained crystal's, and the bare levels the strained film's.", "hse06_gap_eV": 0.57, "r2scan_rvv10_gap_without_spin_orbit_coupling_eV": 0.43, "spin_orbit_coupling_included": true, "bare_ionisation_energy_eV": 4.71, "bare_electron_affinity_eV": 4.14}, "fit": "1 cell of ZnSb(100) on 1 of Bi₂O₃(10-1), with [010] along [101], in 60.4 Å² and 134 atoms; the film is strained by −0.5% and −2.5% in the plane and +1.5% along its normal", "values": {"valence_offset_eV": 1.8, "conduction_offset_eV": -0.57, "work_of_separation_J_per_m2": 0.44, "shortest_distance_across_A": 1.95, "interface_dipole_eV": 1.08, "alignment": "straddling (type I), with the lower conduction edge in ZnSb and the higher valence edge in ZnSb"}, "standard_errors": {}, "definitions": {"valence_offset_eV": "The film's valence edge less the substrate's.", "conduction_offset_eV": "The film's conduction edge less the substrate's.", "work_of_separation_J_per_m2": "The energy to part the interface into two relaxed slabs, with the film still strained.", "shortest_distance_across_A": "The shortest distance between an atom of the substrate and one of the film.", "interface_dipole_eV": "How far joining raises the film's levels against the substrate's, from where a common vacuum level puts them."}, "search": ["the learned potential PET-MAD, with D3's dispersion, relaxed 32 placings, and has a work of separation of 0.43 J/m² for this one", "Bi₂O₃ ends, before relaxing and in one cell of its face, in BiO, BiO at 0.7 Å, O at 1.0 Å, O₂ at 1.9 Å (the cut goes through a plane of Bi₂O₂, and leaves it partly filled, with BiO)", "ZnSb ends, before relaxing and in one cell of its face, in Sb₂, Zn₂ at 0.6 Å, Zn₂ at 1.1 Å, Sb₂ at 1.8 Å"], "other_endings": [], "bonding": "shortest distance across 1.95 Å (Zn–O, the film's atom first); contacts within 1.17 times their covalent radii and 0.7 Å of both atoms' shortest: Zn–O 1.7 per nm² at 1.95 Å, Sb–Bi 1.7 per nm² at 3.32 Å", "structure": {"cell_A": [[7.495, 0.0, 0.0], [0.0, 8.058, 0.0], [0.0, 0.0, 60.48]], "symbols": "Bi O Bi O O O O Bi Bi O O Bi Bi O O O O Bi Bi O O Bi Bi O O O O Bi Bi O O Bi Bi O O O O Bi Bi O O Bi Bi O O O O Bi Bi O O Bi Bi O O O O Bi Bi O O Bi Bi O O O O Bi O Bi Sb Sb Zn Zn Zn Zn Sb Sb Sb Sb Zn Zn Zn Zn Sb Sb Sb Sb Zn Zn Zn Zn Sb Sb Sb Sb Zn Zn Zn Zn Sb Sb Sb Sb Zn Zn Zn Zn Sb Sb Sb Sb Zn Zn Zn Zn Sb Sb Sb Sb Zn Zn Zn Zn Sb Sb Sb Sb Zn Zn Zn Zn Sb Sb", "substrate_atoms": 70, "positions_from_the_learned_potential_A": [[5.25, 4.45, 7.83], [7.41, 3.69, 7.71], [0.96, 5.33, 8.41], [3.08, 4.64, 8.63], [6.17, 6.12, 8.74], [2.1, 1.76, 9.8], [5.32, 3.45, 9.65], [7.37, 2.29, 9.86], [2.69, 7.83, 10.36], [0.86, 4.28, 10.26], [4.94, 0.3, 10.5], [3.2, 3.64, 10.53], [5.94, 6.57, 10.95], [0.51, 7.62, 11.17], [3.74, 5.73, 11.43], [7.14, 2.38, 12.06], [2.88, 0.34, 12.41], [4.77, 1.5, 12.61], [0.09, 4.37, 13.03], [5.9, 7.82, 13.09], [2.3, 3.8, 13.14], [0.61, 0.35, 13.18], [3.44, 5.54, 13.61], [5.35, 4.41, 13.86], [1.08, 6.44, 14.08], [4.52, 1.62, 14.83], [0.25, 3.64, 15.05], [2.16, 2.52, 15.3], [5.03, 7.69, 15.73], [3.28, 4.29, 15.76], [7.24, 0.26, 15.85], [5.49, 3.66, 15.88], [0.87, 6.55, 16.3], [2.78, 7.67, 16.55], [6.0, 5.65, 16.77], [1.94, 2.41, 17.52], [5.17, 0.38, 17.74], [7.08, 1.51, 17.99], [2.45, 4.4, 18.42], [0.71, 7.8, 18.45], [4.67, 3.77, 18.54], [2.92, 0.37, 18.57], [5.79, 5.54, 18.99], [0.2, 4.41, 19.24], [3.43, 6.44, 19.46], [6.86, 1.62, 20.21], [2.6, 3.64, 20.43], [4.5, 2.52, 20.68], [7.34, 7.7, 21.11], [5.65, 4.26, 21.17], [2.04, 0.22, 21.19], [0.35, 3.67, 21.26], [3.18, 6.54, 21.67], [5.06, 7.69, 21.87], [0.81, 5.68, 22.26], [4.22, 2.32, 22.86], [7.44, 0.43, 23.11], [2.01, 1.47, 23.32], [4.74, 4.41, 23.8], [3.0, 7.72, 23.77], [7.1, 3.8, 24.09], [5.24, 0.2, 23.92], [0.6, 5.75, 24.41], [2.58, 4.55, 24.71], [5.86, 6.28, 24.49], [1.76, 1.86, 25.51], [4.87, 3.34, 25.64], [6.99, 2.49, 25.8], [0.44, 4.04, 26.89], [2.78, 3.47, 26.49], [6.87, 6.21, 52.77], [1.76, 2.18, 52.77], [3.26, 3.79, 51.46], [5.37, 7.82, 51.46], [1.33, 6.59, 51.09], [7.31, 2.55, 51.08], [5.64, 4.59, 50.77], [3.0, 0.57, 50.77], [6.84, 0.56, 49.31], [1.8, 4.59, 49.31], [3.21, 2.4, 48.68], [5.42, 6.42, 48.68], [1.68, 0.34, 48.17], [6.96, 4.37, 48.16], [5.56, 2.26, 47.52], [3.07, 6.29, 47.51], [6.83, 6.29, 46.18], [1.81, 2.26, 46.18], [3.22, 4.39, 45.53], [5.42, 0.37, 45.53], [1.68, 6.46, 45.02], [6.96, 2.43, 45.02], [5.56, 4.57, 44.37], [3.08, 0.54, 44.37], [6.82, 0.54, 43.04], [1.81, 4.57, 43.03], [3.21, 2.43, 42.39], [5.42, 6.46, 42.39], [1.67, 0.37, 41.88], [6.96, 4.4, 41.88], [5.56, 2.26, 41.23], [3.07, 6.29, 41.23], [6.83, 6.29, 39.89], [1.81, 2.26, 39.89], [3.22, 4.39, 39.25], [5.42, 0.37, 39.25], [1.68, 6.46, 38.73], [6.96, 2.43, 38.73], [5.56, 4.57, 38.09], [3.08, 0.54, 38.09], [6.82, 0.54, 36.75], [1.81, 4.57, 36.75], [3.21, 2.43, 36.1], [5.42, 6.46, 36.1], [1.67, 0.37, 35.59], [6.96, 4.4, 35.59], [5.56, 2.26, 34.94], [3.07, 6.29, 34.94], [6.8, 6.26, 33.66], [1.8, 2.32, 33.68], [3.32, 4.38, 32.96], [5.46, 0.34, 32.99], [1.64, 6.43, 32.47], [6.99, 2.42, 32.46], [5.63, 4.55, 31.74], [3.09, 0.59, 31.91], [6.77, 0.57, 30.44], [1.81, 4.8, 30.27], [3.5, 2.78, 30.39], [5.18, 6.54, 30.06], [1.69, 8.0, 29.7], [7.35, 3.94, 28.74], [5.38, 2.24, 28.68], [3.21, 6.41, 28.36]], "relaxed_positions_A": [[5.25, 4.45, 7.83], [7.41, 3.69, 7.71], [0.96, 5.33, 8.41], [3.08, 4.64, 8.63], [6.17, 6.12, 8.74], [2.1, 1.76, 9.8], [5.32, 3.45, 9.65], [7.37, 2.29, 9.86], [2.69, 7.83, 10.36], [0.86, 4.28, 10.26], [4.94, 0.3, 10.5], [3.2, 3.64, 10.53], [5.94, 6.57, 10.95], [0.51, 7.62, 11.17], [3.74, 5.73, 11.43], [7.14, 2.38, 12.06], [2.88, 0.34, 12.41], [4.77, 1.5, 12.61], [0.09, 4.37, 13.03], [5.9, 7.82, 13.09], [2.3, 3.8, 13.14], [0.61, 0.35, 13.18], [3.44, 5.54, 13.61], [5.35, 4.41, 13.86], [1.08, 6.44, 14.08], [4.52, 1.62, 14.83], [0.25, 3.64, 15.05], [2.16, 2.52, 15.3], [5.03, 7.69, 15.73], [3.28, 4.29, 15.76], [7.24, 0.26, 15.85], [5.49, 3.66, 15.88], [0.87, 6.55, 16.3], [2.78, 7.67, 16.55], [6.0, 5.65, 16.77], [1.94, 2.41, 17.52], [5.17, 0.38, 17.74], [7.08, 1.51, 17.99], [2.45, 4.4, 18.42], [0.71, 7.8, 18.45], [4.67, 3.77, 18.54], [2.92, 0.37, 18.57], [5.79, 5.54, 18.99], [0.2, 4.41, 19.24], [3.43, 6.44, 19.46], [6.86, 1.62, 20.21], [2.6, 3.64, 20.43], [4.5, 2.52, 20.68], [7.34, 7.72, 21.12], [5.64, 4.27, 21.15], [2.04, 0.22, 21.18], [0.34, 3.68, 21.26], [3.18, 6.54, 21.66], [5.05, 7.71, 21.89], [0.81, 5.68, 22.26], [4.25, 2.33, 22.85], [7.44, 0.44, 23.12], [2.01, 1.48, 23.33], [4.75, 4.42, 23.77], [2.99, 7.72, 23.77], [7.09, 3.82, 24.05], [5.22, 0.2, 23.94], [0.61, 5.76, 24.4], [2.56, 4.53, 24.68], [5.86, 6.29, 24.48], [1.77, 1.85, 25.51], [4.87, 3.39, 25.63], [6.97, 2.52, 25.77], [0.43, 4.09, 26.82], [2.78, 3.48, 26.48], [6.88, 6.23, 52.78], [1.77, 2.21, 52.78], [3.27, 3.81, 51.47], [5.38, 7.84, 51.47], [1.34, 6.61, 51.1], [7.32, 2.57, 51.09], [5.65, 4.62, 50.78], [3.01, 0.59, 50.78], [6.84, 0.58, 49.32], [1.8, 4.61, 49.33], [3.22, 2.42, 48.69], [5.43, 6.44, 48.69], [1.69, 0.36, 48.18], [6.97, 4.39, 48.18], [5.57, 2.28, 47.53], [3.08, 6.31, 47.53], [6.83, 6.31, 46.19], [1.82, 2.28, 46.19], [3.22, 4.41, 45.55], [5.43, 0.39, 45.55], [1.69, 6.48, 45.03], [6.97, 2.45, 45.03], [5.57, 4.59, 44.39], [3.09, 0.56, 44.39], [6.83, 0.56, 43.05], [1.82, 4.59, 43.05], [3.22, 2.45, 42.4], [5.43, 6.48, 42.4], [1.68, 0.39, 41.89], [6.97, 4.42, 41.89], [5.57, 2.28, 41.24], [3.08, 6.31, 41.24], [6.83, 6.31, 39.9], [1.82, 2.28, 39.91], [3.22, 4.41, 39.26], [5.43, 0.39, 39.26], [1.69, 6.48, 38.74], [6.97, 2.45, 38.75], [5.57, 4.59, 38.1], [3.09, 0.56, 38.1], [6.83, 0.56, 36.77], [1.82, 4.59, 36.76], [3.22, 2.45, 36.11], [5.43, 6.48, 36.11], [1.68, 0.39, 35.61], [6.97, 4.42, 35.6], [5.57, 2.28, 34.96], [3.08, 6.31, 34.95], [6.82, 6.27, 33.64], [1.8, 2.32, 33.67], [3.33, 4.36, 33.03], [5.49, 0.36, 33.02], [1.67, 6.39, 32.44], [6.99, 2.41, 32.42], [5.62, 4.55, 31.77], [3.12, 0.57, 31.94], [6.79, 0.54, 30.44], [1.81, 4.77, 30.24], [3.49, 2.74, 30.36], [5.19, 6.51, 30.05], [1.73, 8.05, 29.7], [7.34, 4.0, 28.67], [5.42, 2.23, 28.68], [3.2, 6.43, 28.36]], "largest_force_eV_per_A": 0.045}, "notes_on_the_results": {"warnings": ["Bi₂O₃'s bare levels, and so the dipole, are those of its partly filled plane, and may be far from a real surface's. So may the line-up, where the crystals hardly bond.", "The crystals have begun to react or mix, and the values include that. These atoms have lost at least half of their shortest bonds to their own crystal, and are bonded to the other: 1 Zn of ZnSb (from Zn to O).", "The comparison with measurements had no search of the whole zone, and took every spin–orbit shift from r²SCAN, so it doesn't test how the edges of Bi₂O₃ and ZnSb are found here."]}, "run_times": ["structure search with the learned potential PET-MAD and D3 (134 atoms): 430 s on 16 vCPUs (AMD EPYC).", "r²SCAN+rVV10 potentials and edges of a bulk crystal in our DFT code, 2 runs (16 to 20 atoms): 7 to 8 s each on 16 vCPUs (AMD EPYC).", "HSE06 band edges of a bulk crystal in our DFT code (20 atoms): 19 s on 60 vCPUs (Intel Xeon).", "HSE06 band edges of a bulk crystal in our DFT code (16 atoms): 23 s on 16 vCPUs (AMD EPYC).", "r²SCAN+rVV10 relaxation of a slab in our DFT code, 3 runs (64 to 134 atoms): 46 to 320 s each on 16 vCPUs (AMD EPYC, Intel Xeon).", "r²SCAN+rVV10 single point of a slab in our DFT code, 3 runs (64 to 134 atoms): 124 to 479 s each on 16 vCPUs (Intel Xeon).", "HSE06 band edges of Bi₂O₃, at listed points and over the zone, in our DFT code (20 atoms): 18 s on 16 vCPUs (AMD EPYC).", "HSE06 band edges of Bi₂O₃ over the zone, without and with spin–orbit coupling, each started from r²SCAN, in our DFT code (20 atoms): 169 s on 16 vCPUs (Intel Xeon).", "HSE06 band edges of ZnSb, at listed points and over the zone, in our DFT code (16 atoms): 21 s on 16 vCPUs (AMD EPYC)."]}